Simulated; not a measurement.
{"formula": "Ru2InP", "space_group": "Pmmn", "property": "Bader charges", "method": {"name": "r²SCAN, with Bader's analysis of the density", "program": "our DFT code", "known_error": "In our tests on over 100 crystals, our DFT code's and VASP's mean charges of an element differed by 0.01 e in the median, and by about 0.3 e at most, in perchlorates, where our DFT code's match a calculation with all the electrons."}, "notes": ["A Bader charge is not an oxidation state: in a salt it's usually smaller, and in an alloy it also counts how the atoms share the space.", "Our own script averages the atoms' charges, and gives any maximum of the density on a bond between two like atoms of a non-metal or metalloid to those atoms.", "Electrons between the atoms, as in an electride, count as an atom's unless the density has a maximum there."], "values": {"mean_charges_e": {"Ru": -0.19, "In": 0.46, "P": -0.09}, "mean_basin_volumes_Å3": {"Ru": 16.4, "In": 18.5, "P": 12.4}}, "structure": {"origin_choice": 2, "cell": {"a": 3.168, "b": 5.908, "c": 6.806}, "sites": [["Ru", "4e", 0.25, 0.5016, 0.1846], ["In", "2a", 0.25, 0.25, 0.5416], ["P", "2b", 0.25, 0.75, 0.9195]], "relaxed_in": "r²SCAN", "starting_structure": "a guess, made by putting other elements into another crystal's structure, and relaxing or resizing it with learned potentials"}, "ground_state": {"method": "r²SCAN", "program": "our DFT code", "energy_above_hull_meV_per_atom": 0, "magnetic_order": "none"}, "run_times": {"this_property": ["Our DFT code, r²SCAN single point with Bader charges (8 atoms, 660 k-points): 36 s on 4 vCPUs (AMD EPYC)."]}}